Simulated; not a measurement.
{"formula": "Cs2Al2Si3S10", "space_group": "Fdd2", "property": "orbital make-up of the electronic states", "method": {"name": "r²SCAN+rVV10, with Löwdin's projections of the states", "program": "our DFT code", "known_error": "In our tests on 61 crystals, our DFT code and VASP agreed within 0.05 eV on a centre and 1 point on a share nine times in ten, but another choice of orbitals often changes a share by 10 to 60% of itself, and typically moves a centre by 0.1 eV, or by 0.3 for an early metal's d and 0.7 for a metal's p."}, "notes": ["Our DFT code projects the states on free atoms' orbitals, made orthogonal by Löwdin's method, and our own script averages over energy, so counts and shares are approximate.", "A shell's centre is the mean energy of the middle 80% of its filled states, over all its element's atoms, and its marks are the means around their 10% and 90% points. Its count includes its share of the bonds, so a formally empty shell has one too.", "Energies are from the valence-band top, and states are counted down to −17 eV. A shell may have gaps between its marks, so its centre is a mean and needn't be a level. Weight in a distant band can pull a mark far out, and the centre too.", "The shares of the highest filled and the lowest empty state are means over any states that are degenerate with them. Those within 0.3 eV can differ, since a flatter band nearby can outweigh that state.", "The empty d shell of Cs isn't projected on, so the other atoms' shares take in part of that weight.", "These states are calculated without spin–orbit coupling, which would split Cs 5p.", "The remaining notes are on the crystal's structure and ground state.", "The gap in r²SCAN+rVV10 is typically 20 to 30% too narrow, by our tests."], "caution": "Some of these results are doubtful; see the notes after them.", "structure": {"cell": {"a": 20.858, "b": 22.84, "c": 7.587}, "sites": [["Cs", "16b", 0.0517, 0.1883, 0], ["Al", "16b", 0.0432, 0.0862, 0.4917], ["Si", "8a", 0, 0, 0.8804], ["Si", "16b", 0.1009, 0.463, 0.756], ["S", "16b", 0.0503, 0.4332, 0.5244], ["S", "16b", 0.0515, 0.186, 0.4852], ["S", "16b", 0.0642, 0.4181, 0.9758], ["S", "16b", 0.073, 0.0499, 0.7557], ["S", "16b", 0.106, 0.0554, 0.2697]], "relaxed_in": "r²SCAN+rVV10", "starting_structure": "a guess, made by putting other elements into another crystal's structure, and relaxing or resizing it with learned potentials"}, "values": {"filled_shells": {"Cs 5p": {"electrons_per_atom": 6.0, "centre_eV": -7.07, "lower_mark_eV": -7.2, "upper_mark_eV": -6.7}, "Al 3p": {"electrons_per_atom": 1.6, "centre_eV": null, "lower_mark_eV": null, "upper_mark_eV": -1.5}, "Si 3p": {"electrons_per_atom": 2.2, "centre_eV": null, "lower_mark_eV": null, "upper_mark_eV": -2.4}, "S 3p": {"electrons_per_atom": 4.7, "centre_eV": -2.05, "lower_mark_eV": -5.3, "upper_mark_eV": -0.4}}, "shares_within_0.3_eV_of_the_valence_band_top_percent": {"S 3p": 95, "Si 3p": 1, "Al 3p": 1, "the rest": 3}, "shares_within_0.3_eV_of_the_conduction_band_bottom_percent": {"S 3p": 28, "Si 3p": 15, "Al 3p": 10, "the rest": 47}, "shares_of_the_highest_filled_state_percent": {"S 3p": 97, "the rest": 3}, "shares_of_the_lowest_empty_state_percent": {"S 3p": 25, "Si 3p": 24, "Al 3p": 10, "the rest": 41}}, "ground_state": {"method": "r²SCAN+rVV10", "program": "our DFT code", "energy_above_hull_meV_per_atom": 18, "magnetic_order": "none"}, "notes_on_the_results": {"notes": ["Part of Al 3p lies far down, among the s bands, which pull its lower mark down to −12.8 eV, and can pull its centre too, which comes out at −6.03 eV, so neither is given as a value.", "Part of Si 3p lies far down, among the s bands, which pull its lower mark down to −12.5 eV, and can pull its centre too, which comes out at −6.39 eV, so neither is given as a value.", "The highest energy at which Cs 5p holds most of the states is −6.96 eV, and the next band begins 0.10 eV above that.", "The rest of the states lies in shells that aren't named, such as most elements' outer s, or in no orbital, as between the atoms. At the conduction-band bottom it is so large that the named shells are a poor description. Most metals' empty p shells aren't projected on, so their neighbours' counts and shares take in part of that weight."]}, "run_times": {"this_property": ["Our DFT code, r²SCAN+rVV10 single point with density of states (34 atoms, 4×4×4 k-mesh, 8×8×8 k-mesh for the density of states): 8.6 min on 16 vCPUs (Intel Xeon)."]}}